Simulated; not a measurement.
{"formula": "Ag5AtF4", "space_group": "C2/m", "property": "electric field gradients and quadrupole couplings", "method": {"name": "r²SCAN", "program": "dft", "known_error": "In our tests on 74 crystals, 83 quadrupole couplings of various elements lay typically 10% from the measured ones, and within 25% four times in five, though small ones can be far off."}, "notes": ["The gradients are for atoms at rest. Vzz is the tensor's principal value of largest size. A site's number counts its element's sites in the structure's order.", "Spin–orbit coupling is left out, which can move the gradients at and beside At. In our tests it moved some heavy elements' by next to nothing, and Bi's in Bi₂Se₃ by over half.", "We haven't compared a gradient at At with measurement, so the known error doesn't cover it.", "The remaining notes are on the crystal's structure and ground state.", "Nearly all the compounds of At from which the hull is built are copies of like elements' compounds, so a missing competing phase is likelier than usual.", "Spin–orbit coupling, left out unless a result names it, is strong in At. In our r²SCAN tests it raised four astatides' formation energies by 0.2 eV per At atom, lowered KAtF₄'s by as much, and narrowed the astatides' gaps by up to 0.9 eV.", "r²SCAN puts Cu's and Ag's filled d levels too high, so such a compound's gap is typically 1 to 2 eV too narrow, and can close."], "caution": "Some of these results are doubtful; see the notes after them.", "values": {"sites": {"Ag1": {"Vzz_1e21_V_per_m2": -12.0, "asymmetry": 0.49, "Vzz_axis": "towards a neighbouring F"}, "Ag2": {"Vzz_1e21_V_per_m2": 5.8, "asymmetry": 0.1, "Vzz_axis": "at 83° to its shortest bond (to F)"}, "Ag3": {"Vzz_1e21_V_per_m2": -3.13, "asymmetry": 0.38, "Vzz_axis": "along b"}, "At": {"Vzz_1e21_V_per_m2": -55.0, "asymmetry": 0.71}, "F1": {"Vzz_1e21_V_per_m2": -5.22, "asymmetry": 0.48}, "F2": {"Vzz_1e21_V_per_m2": -2.99, "asymmetry": 0.65}}}, "structure": {"cell": {"a": 9.85, "b": 4.044, "c": 9.83, "beta": 119.7}, "sites": [["Ag", "2a", 0, 0, 0], ["Ag", "4i", 0.2132, 0, 0.8444], ["Ag", "4i", 0.3571, 0, 0.6305], ["At", "2c", 0, 0, 0.5], ["F", "4i", 0.1729, 0, 0.2498], ["F", "4i", 0.4011, 0, 0.1125]], "relaxed_in": "r²SCAN", "starting_structure": "a guess, made by putting other elements into another crystal's structure, with its cell estimated from like compounds, by learned potentials and a fit to DFT's volumes"}, "ground_state": {"method": "r²SCAN", "program": "dft", "energy_above_hull_meV_per_atom": 18, "magnetic_order": "none"}, "notes_on_the_results": {"notes": ["By Löwdin's projections, Ag1's d orbitals hold 9.88 electrons, and dxy + dx²−y² − (dxz + dyz)/2 − dz² is +0.08, with z along the axis of Vzz; Ag2's d orbitals hold 9.94 electrons, and dxy + dx²−y² − (dxz + dyz)/2 − dz² is +0.01, with z along the axis of Vzz; Ag3's d orbitals hold 9.93 electrons, and dxy + dx²−y² − (dxz + dyz)/2 − dz² is 0.00, with z along the axis of Vzz. These counts move charge from anions to cations, so they compare only between sites with like neighbours, and to about 0.03 electron. A positive imbalance makes Vzz more positive, but uneven p orbitals, which aren't counted, often outweigh it.", "At At, F1 and F2, a coarser mesh of k-points may change the gradient by up to a quarter, or by 0.04 × 10²¹ V/m² where it is small."]}, "run_times": {"this_property": ["r²SCAN single point with electric field gradients, 2 runs (10 atoms): 33 s (1,200 k-points) and 3.2 min (2,400 k-points) on 16 vCPUs (Intel Xeon).", "r²SCAN single point (10 atoms, 540 k-points): 22 s on 16 vCPUs (Intel Xeon).", "Together these used 66 vCPU-minutes."]}}